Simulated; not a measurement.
{"material": "Pm-3m SrMg(110) on Pnma GdGaO₃(100)", "family": "metals on semiconductors and insulators", "design": {"substrate": "GdGaO3", "film": "SrMg", "fit": 1}, "method": "One abrupt interface between two stoichiometric slabs in vacuum, at 0 K, with the film strained to the substrate. Indices are on the axes of each space group's standard setting. Each crystal was relaxed beforehand in r²SCAN+rVV10 in VASP. The learned potential PET-MAD ranked its faces and endings, and with D3 chose the arrangement, and but for magnetic metals and some other magnets set the film's thinning and inner displacements and each slab's far face, which DFT holds as they are. r²SCAN+rVV10 in our DFT code (PAW, 480 eV, dipole correction) relaxed up to 6 Å on each side of the interface, and the same atoms of each slab alone, for up to three pairs of endings. The values are those of the pair with the highest work of separation less the cost of its two cuts, which is the potential's less what the bare slabs gain in DFT. Band edges are those of the unstrained bulk crystals in HSE06, plus any spin–orbit shift from r²SCAN in VASP, lined up by the atoms' potentials in each slab's middle, and followed to the interface along any field there.", "check_against_measurements": {"summary": "The barriers were compared with published measurements on 249 pairs, whatever face was measured and with a pair's two barriers related by its measured gap, and were 0.45 eV off for electrons and 0.53 for holes (root mean square), with the largest misses on wide gaps. Their differences between two substrates under one metal beat predicting none, though for electrons only narrowly without the gaps of over 5 eV, but those between two metals on one substrate didn't: they were 0.44 eV off against 0.38, though 70% of those measured at 0.2 eV or more had the right sign. The works were compared with those of 62 pairs, mostly from liquid drops on ceramics or glass and then raised by 28% (the median by which the solid metals' calculated surface energies exceed their liquids' measured surface tensions), and were 0.76 J/m² too high on average, most of all on nitrides, SiC and diamond, and their differences were worse than predicting none (1.04 against 0.54 J/m²). The dipole is unchecked. Where two metals' barriers were calculated to differ by 0.65 eV or more, the measured difference was typically a third of that, so a ranking of metals is the calculation's, and may not hold in real contacts. The 25 electron barriers that were calculated at 0.6 eV or less, with 1.5 eV or more for holes, were 0.5 eV too low on average. About a fifth of the library was added after this comparison: most of its magnets, ordered alloys and semimetals, every crystal of over 24 atoms, and those with Pr, Nd or a noble gas. Eleven electron barriers with those metals, seven of them Cr's, were then 0.77 eV off, or 0.43 without Cr on BN, which was 2.2 eV too low. Three more were stopped unfinished.", "properties": {"electron barrier": {"bar": "missed, with an error in a change of substrate of 0.63 eV, against a bar of 0.40 and 1.31 for predicting no change", "least_change_taken_as_resolved": "0.65 eV"}, "hole barrier": {"bar": "missed, with an error in a change of substrate of 0.80 eV, against a bar of 0.40 and 1.71 for predicting no change", "least_change_taken_as_resolved": "0.8 eV"}}, "failed": {"a barrier's change between two metals on one substrate": "an error of 0.44 eV, against a bar of 0.40 and 0.38 for predicting no change", "work of separation": "an error in a change of 1.04 J/m², against a bar of 0.45 and 0.54 for predicting no change"}}, "known_limit": "Against measurements of liquid metals on crystals with a gap, this method's works of separation did worse than predicting no change. They are those of ideal, clean faces, and can be many times the measured ones, above all on diamond, SiC and nitrides. Where our DFT code holds a lanthanide's 4f shell in the core, it uses pslibrary's PAW files with an added f projector. That projector was set by agreement with VASP, so a repeat in VASP isn't wholly independent.", "warnings": ["The 4f electrons of Gd are held in the core, as for a trivalent atom, by pslibrary's PAW files with an added f projector that was set by agreement with VASP.", "Nothing tests how far the two crystals would react in time, or whether this interface could be grown. Other faces, endings or oxygen contents can give very different values."], "caution": "Some of these results are doubtful; see the notes after them.", "substrate": {"formula": "GdGaO3", "space_group": "Pnma", "lattice_lengths_A": [5.528, 7.578, 5.285], "face": "(100)", "cells_in_the_ending": 1, "outer_planes_before_relaxing": "O₂, GdO at 0.8 Å, Ga₂O at 1.2 Å, Gd at 1.5 Å", "on_the_relaxed_bare_face": "each element's outermost atom lies at a depth of 0.0 Å for O, 0.6 Å for Gd and 1.0 Å for Ga", "hse06_gap_eV": 5.82, "r2scan_rvv10_gap_without_spin_orbit_coupling_eV": 4.77, "spin_orbit_coupling_included": true, "bare_ionisation_energy_eV": 7.8, "bare_electron_affinity_eV": 1.98}, "film": {"formula": "SrMg", "space_group": "Pm-3m", "lattice_lengths_A": [4.179, 4.179, 4.179], "face": "(110)", "cells_in_the_ending": 1, "outer_planes_before_relaxing": "SrMg, SrMg at 3.0 Å", "on_the_relaxed_bare_face": "each element's outermost atom lies at a depth of 0.0 Å for Sr and 0.1 Å for Mg", "note": "The lattice lengths are the unstrained crystal's, and the bare levels the strained film's.", "bare_work_function_eV": 2.8}, "fit": "3 cells of SrMg(110) on 2 of GdGaO₃(100), with [1-11] along [010], in 80.1 Å² and 164 atoms; the film is strained by +4.7% and +3.3% in the plane and −2.3% along its normal", "values": {"electron_barrier_eV": 1.3, "hole_barrier_eV": 4.52, "work_of_separation_J_per_m2": 1.54, "shortest_distance_across_A": 1.99, "interface_dipole_eV": -0.47}, "standard_errors": {}, "definitions": {"electron_barrier_eV": "The substrate's conduction edge less the Fermi level.", "hole_barrier_eV": "The Fermi level less the substrate's valence edge.", "work_of_separation_J_per_m2": "The energy to part the interface into two relaxed slabs, with the film still strained.", "shortest_distance_across_A": "The shortest distance between an atom of the substrate and one of the film.", "interface_dipole_eV": "How far joining raises the film's levels against the substrate's, from where a common vacuum level puts them."}, "search": ["the learned potential PET-MAD, with D3's dispersion, relaxed 32 placings, and has a work of separation of 1.55 J/m² for this one", "GdGaO₃ ends, before relaxing and in one cell of its face, in O₂, GdO at 0.8 Å, Ga₂O at 1.2 Å, Gd at 1.5 Å", "SrMg ends, before relaxing and in one cell of its face, in SrMg, SrMg at 3.0 Å", "the potential has no spin, and was given Y in place of Gd"], "other_endings": [], "bonding": "shortest distance across 1.99 Å (Mg–O, the film's atom first); contacts within 1.17 times their covalent radii and 0.7 Å of both atoms' shortest: Mg–O 5.0 per nm² at 1.99–2.15 Å, Sr–O 5.0 per nm² at 2.36–2.86 Å, Mg–Ga 1.2 per nm² at 2.59 Å", "structure": {"cell_A": [[0.0, 7.578, 0.0], [-10.57, 0.0, 0.0], [0.0, 0.0, 43.2]], "symbols": "O O Gd O Ga Ga O Gd O O O O Gd O Ga Ga O Gd O O O O Gd O Ga Ga O Gd O O O O Gd O Ga Ga O Gd O O O O Gd O Ga Ga O Gd O O O O Gd O Ga Ga O Gd O O O O Gd O Ga Ga O Gd O O O O Gd O Ga Ga O Gd O O O O Gd O Ga Ga O Gd O O O O Gd O Ga Ga O Gd O O O O Gd O Ga Ga O Gd O O O O Gd O Ga Ga O Gd O O O O Gd O Ga Ga O Gd O O O O Gd O Ga Ga O Gd O O Sr Mg Sr Mg Sr Mg Sr Mg Sr Mg Sr Mg Sr Mg Sr Mg Sr Mg Sr Mg Sr Mg Sr Mg", "substrate_atoms": 140, "positions_from_the_learned_potential_A": [[-1.74, 3.64, 7.0], [-1.73, 0.15, 7.0], [-2.48, 5.69, 7.63], [-4.73, 1.9, 7.61], [-5.4, 0.13, 7.96], [-5.4, 3.66, 7.96], [-0.32, 5.68, 7.96], [-2.59, 1.9, 8.09], [-3.72, 4.18, 8.93], [-3.72, 7.18, 8.93], [-1.01, 3.39, 9.63], [-1.01, 0.39, 9.63], [-5.14, 5.68, 10.24], [-3.21, 1.9, 10.4], [-2.65, 0.02, 10.6], [-2.65, 3.77, 10.6], [-2.1, 5.68, 10.73], [-0.08, 1.89, 11.01], [-4.22, 4.2, 11.73], [-4.22, 7.16, 11.73], [-1.6, 3.4, 12.27], [-1.6, 0.39, 12.27], [-2.73, 5.68, 13.03], [-4.76, 1.89, 13.21], [-5.29, 0.0, 13.38], [-5.29, 3.79, 13.38], [-0.53, 5.68, 13.54], [-2.55, 1.89, 13.72], [-3.69, 4.18, 14.48], [-3.69, 7.19, 14.48], [-1.05, 3.4, 15.03], [-1.05, 0.39, 15.03], [-5.2, 5.68, 15.79], [-3.17, 1.89, 15.97], [-2.64, 0.0, 16.14], [-2.64, 3.79, 16.14], [-2.12, 5.68, 16.31], [-0.09, 1.89, 16.49], [-4.24, 4.18, 17.25], [-4.24, 7.19, 17.25], [-1.6, 3.4, 17.8], [-1.6, 0.39, 17.8], [-2.73, 5.68, 18.56], [-4.76, 1.89, 18.74], [-5.29, 0.0, 18.9], [-5.29, 3.79, 18.9], [-0.53, 5.68, 19.07], [-2.55, 1.89, 19.25], [-3.69, 4.18, 20.01], [-3.69, 7.19, 20.01], [-1.07, 3.43, 20.58], [-1.03, 0.49, 20.61], [-5.2, 5.71, 21.25], [-3.25, 1.89, 21.53], [-2.61, 0.03, 21.65], [-2.69, 3.82, 21.63], [-2.09, 5.73, 21.85], [-0.12, 2.08, 22.11], [-4.35, 4.19, 22.68], [-4.24, 7.1, 22.79], [-1.75, 3.51, 23.29], [-1.67, 0.44, 23.4], [-2.65, 5.68, 24.04], [-4.85, 1.88, 24.46], [-5.29, 7.39, 24.34], [-5.27, 3.88, 24.29], [-0.82, 6.06, 25.16], [-2.61, 2.08, 24.58], [-3.75, 4.15, 25.44], [-3.92, 7.15, 25.66], [-7.02, 3.64, 7.0], [-7.02, 0.15, 7.0], [-7.77, 5.69, 7.63], [-10.01, 1.9, 7.61], [-0.12, 0.13, 7.96], [-0.12, 3.66, 7.96], [-5.6, 5.68, 7.96], [-7.88, 1.9, 8.09], [-9.0, 4.18, 8.93], [-9.0, 7.18, 8.93], [-6.29, 3.39, 9.63], [-6.29, 0.39, 9.63], [-10.42, 5.68, 10.24], [-8.49, 1.9, 10.4], [-7.94, 0.02, 10.6], [-7.94, 3.77, 10.6], [-7.39, 5.68, 10.73], [-5.37, 1.89, 11.01], [-9.5, 4.2, 11.73], [-9.5, 7.16, 11.73], [-6.88, 3.4, 12.27], [-6.88, 0.39, 12.27], [-8.02, 5.68, 13.03], [-10.04, 1.89, 13.21], [0.0, 0.0, 13.38], [0.0, 3.79, 13.38], [-5.81, 5.68, 13.54], [-7.84, 1.89, 13.72], [-8.98, 4.18, 14.48], [-8.98, 7.19, 14.48], [-6.33, 3.4, 15.03], [-6.33, 0.39, 15.03], [-10.48, 5.68, 15.79], [-8.46, 1.89, 15.97], [-7.93, 0.0, 16.14], [-7.93, 3.79, 16.14], [-7.4, 5.68, 16.31], [-5.37, 1.89, 16.49], [-9.52, 4.18, 17.25], [-9.52, 7.19, 17.25], [-6.88, 3.4, 17.8], [-6.88, 0.39, 17.8], [-8.02, 5.68, 18.56], [-10.04, 1.89, 18.74], [0.0, 0.0, 18.9], [0.0, 3.79, 18.9], [-5.81, 5.68, 19.07], [-7.84, 1.89, 19.25], [-8.98, 4.18, 20.01], [-8.98, 7.19, 20.01], [-6.36, 3.36, 20.58], [-6.33, 0.39, 20.59], [-10.49, 5.64, 21.28], [-8.47, 1.85, 21.63], [-7.95, 7.52, 21.66], [-7.94, 3.81, 21.64], [-7.34, 5.68, 21.92], [-5.43, 1.88, 22.02], [-9.51, 4.16, 22.67], [-9.56, 7.07, 22.8], [-6.88, 3.36, 23.39], [-6.82, 0.38, 23.35], [-8.2, 5.5, 24.11], [-10.23, 1.82, 24.37], [-10.52, 7.5, 24.41], [-0.03, 3.31, 25.68], [-6.03, 5.6, 24.88], [-8.03, 1.81, 24.54], [-8.76, 3.82, 25.54], [-8.82, 7.29, 25.4], [-9.91, 1.24, 36.2], [-2.86, 7.56, 36.08], [-1.1, 6.3, 33.3], [-1.09, 2.51, 33.36], [-9.82, 1.12, 30.5], [-2.87, 0.19, 30.29], [-1.22, 6.12, 27.47], [-1.11, 2.25, 27.95], [-2.86, 3.77, 36.2], [-6.38, 2.5, 36.08], [-4.62, 1.25, 33.3], [-4.62, 5.04, 33.36], [-2.99, 3.88, 30.42], [-6.3, 2.43, 30.51], [-4.71, 1.43, 27.21], [-4.77, 5.52, 26.56], [-6.39, 6.29, 36.2], [-9.91, 5.03, 36.08], [-8.14, 3.77, 33.3], [-8.14, 7.56, 33.36], [-6.36, 6.32, 30.32], [-10.03, 4.94, 30.41], [-8.09, 3.78, 27.81], [-8.29, 0.02, 27.32]], "relaxed_positions_A": [[-1.74, 3.64, 7.0], [-1.73, 0.15, 7.0], [-2.48, 5.69, 7.63], [-4.73, 1.9, 7.61], [-5.4, 0.13, 7.96], [-5.4, 3.66, 7.96], [-0.32, 5.68, 7.96], [-2.59, 1.9, 8.09], [-3.72, 4.18, 8.93], [-3.72, 7.18, 8.93], [-1.01, 3.39, 9.63], [-1.01, 0.39, 9.63], [-5.14, 5.68, 10.24], [-3.21, 1.9, 10.4], [-2.65, 0.02, 10.6], [-2.65, 3.77, 10.6], [-2.1, 5.68, 10.73], [-0.08, 1.89, 11.01], [-4.22, 4.2, 11.73], [-4.22, 7.16, 11.73], [-1.6, 3.4, 12.27], [-1.6, 0.39, 12.27], [-2.73, 5.68, 13.03], [-4.76, 1.89, 13.21], [-5.29, 0.0, 13.38], [-5.29, 3.79, 13.38], [-0.53, 5.68, 13.54], [-2.55, 1.89, 13.72], [-3.69, 4.18, 14.48], [-3.69, 7.19, 14.48], [-1.05, 3.4, 15.03], [-1.05, 0.39, 15.03], [-5.2, 5.68, 15.79], [-3.17, 1.89, 15.97], [-2.64, 0.0, 16.14], [-2.64, 3.79, 16.14], [-2.12, 5.68, 16.31], [-0.09, 1.89, 16.49], [-4.24, 4.18, 17.25], [-4.24, 7.19, 17.25], [-1.6, 3.4, 17.8], [-1.6, 0.39, 17.8], [-2.73, 5.68, 18.56], [-4.76, 1.89, 18.74], [-5.29, 0.0, 18.9], [-5.29, 3.79, 18.9], [-0.53, 5.68, 19.07], [-2.55, 1.89, 19.25], [-3.69, 4.18, 20.01], [-3.69, 7.19, 20.01], [-1.06, 3.43, 20.56], [-1.03, 0.46, 20.58], [-5.2, 5.71, 21.28], [-3.21, 1.89, 21.51], [-2.6, 0.03, 21.67], [-2.68, 3.81, 21.64], [-2.12, 5.72, 21.83], [-0.13, 2.06, 22.14], [-4.33, 4.16, 22.68], [-4.23, 7.15, 22.79], [-1.71, 3.52, 23.27], [-1.64, 0.43, 23.37], [-2.62, 5.69, 24.08], [-4.82, 1.87, 24.46], [-5.26, 7.42, 24.37], [-5.23, 3.85, 24.32], [-0.77, 6.09, 25.19], [-2.53, 2.1, 24.66], [-3.71, 4.14, 25.45], [-3.86, 7.15, 25.67], [-7.02, 3.64, 7.0], [-7.02, 0.15, 7.0], [-7.77, 5.69, 7.63], [-10.01, 1.9, 7.61], [-0.12, 0.13, 7.96], [-0.12, 3.66, 7.96], [-5.6, 5.68, 7.96], [-7.88, 1.9, 8.09], [-9.0, 4.18, 8.93], [-9.0, 7.18, 8.93], [-6.29, 3.39, 9.63], [-6.29, 0.39, 9.63], [-10.42, 5.68, 10.24], [-8.49, 1.9, 10.4], [-7.94, 0.02, 10.6], [-7.94, 3.77, 10.6], [-7.39, 5.68, 10.73], [-5.37, 1.89, 11.01], [-9.5, 4.2, 11.73], [-9.5, 7.16, 11.73], [-6.88, 3.4, 12.27], [-6.88, 0.39, 12.27], [-8.02, 5.68, 13.03], [-10.04, 1.89, 13.21], [0.0, 0.0, 13.38], [0.0, 3.79, 13.38], [-5.81, 5.68, 13.54], [-7.84, 1.89, 13.72], [-8.98, 4.18, 14.48], [-8.98, 7.19, 14.48], [-6.33, 3.4, 15.03], [-6.33, 0.39, 15.03], [-10.48, 5.68, 15.79], [-8.46, 1.89, 15.97], [-7.93, 0.0, 16.14], [-7.93, 3.79, 16.14], [-7.4, 5.68, 16.31], [-5.37, 1.89, 16.49], [-9.52, 4.18, 17.25], [-9.52, 7.19, 17.25], [-6.88, 3.4, 17.8], [-6.88, 0.39, 17.8], [-8.02, 5.68, 18.56], [-10.04, 1.89, 18.74], [0.0, 0.0, 18.9], [0.0, 3.79, 18.9], [-5.81, 5.68, 19.07], [-7.84, 1.89, 19.25], [-8.98, 4.18, 20.01], [-8.98, 7.19, 20.01], [-6.36, 3.38, 20.56], [-6.34, 0.38, 20.56], [-10.48, 5.65, 21.31], [-8.44, 1.85, 21.62], [-7.94, 7.53, 21.68], [-7.93, 3.8, 21.65], [-7.37, 5.68, 21.89], [-5.4, 1.88, 22.05], [-9.48, 4.13, 22.7], [-9.55, 7.13, 22.82], [-6.84, 3.37, 23.37], [-6.8, 0.36, 23.33], [-8.17, 5.5, 24.16], [-10.3, 1.83, 24.45], [-10.49, 7.53, 24.46], [0.08, 3.2, 25.95], [-5.96, 5.6, 24.84], [-8.04, 1.83, 24.56], [-8.69, 3.83, 25.59], [-8.79, 7.31, 25.43], [-9.89, 1.32, 36.24], [-2.84, 7.63, 36.11], [-1.07, 6.37, 33.33], [-1.07, 2.58, 33.4], [-9.79, 1.14, 30.52], [-2.87, 0.28, 30.34], [-1.16, 6.2, 27.51], [-1.14, 2.32, 28.05], [-2.84, 3.84, 36.24], [-6.36, 2.58, 36.11], [-4.6, 1.32, 33.33], [-4.59, 5.11, 33.4], [-3.0, 3.99, 30.48], [-6.28, 2.44, 30.55], [-4.67, 1.38, 27.27], [-4.74, 5.5, 26.6], [-6.36, 6.37, 36.24], [-9.88, 5.11, 36.11], [-8.12, 3.85, 33.33], [-8.12, 7.64, 33.4], [-6.33, 6.36, 30.32], [-10.03, 4.93, 30.42], [-8.01, 3.83, 27.85], [-8.33, 0.06, 27.35]], "largest_force_eV_per_A": 0.054}, "notes_on_the_results": {"warnings": ["The joined cell has rearranged, moving an atom of Ga in GdGaO₃ by 1.6 Å, and another search could end elsewhere.", "The crystals have begun to react or mix, and the values include that. These atoms have lost at least half of their shortest bonds to their own crystal, and are bonded to the other: 1 Ga of GdGaO₃ (from O to Mg)."]}, "run_times": ["structure search with the learned potential PET-MAD and D3 (164 atoms): 248 s on 16 vCPUs (Intel Xeon).", "r²SCAN+rVV10 potentials and edges of a bulk crystal in our DFT code (20 atoms): 6 s on 16 vCPUs (AMD EPYC).", "HSE06 band edges of a bulk crystal in our DFT code (20 atoms): 21 s on 60 vCPUs (AMD EPYC).", "r²SCAN+rVV10 relaxation of a slab in our DFT code, 2 runs (140 to 164 atoms): 273 to 2,583 s each on 16 vCPUs (AMD EPYC).", "r²SCAN+rVV10 single point of a slab in our DFT code, 2 runs (140 to 164 atoms): 668 to 3,261 s each on 16 vCPUs (AMD EPYC).", "r²SCAN+rVV10 relaxation of a slab in our DFT code (24 atoms): 17 s on 16 vCPUs (AMD EPYC).", "r²SCAN+rVV10 single point of a slab in our DFT code (24 atoms): 15 s on 16 vCPUs (Intel Xeon)."]}